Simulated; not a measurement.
{"formula": "SrScO(BO3)", "space_group": "Pnma", "property": "elastic stiffness", "method": {"name": "r²SCAN, from the stresses under strains of about 1% with the atoms relaxed, at 0 K", "program": "dft", "known_error": "In our tests of r²SCAN on semiconductors and insulators without moments, the bulk modulus was typically 6% from the measured one (167 crystals), and the shear modulus 4%, mostly too high (57)."}, "notes": ["The constants are the independent ones, in Voigt's notation, with x along a and y in the plane of a and b.", "The first three moduli are a polycrystal's, as Hill's means of Reuss's and Voigt's bounds, and they give the sound speeds and the Debye temperature. The hydrostatic bulk modulus is a single crystal's, in the limit of zero pressure. The minimum conductivity is Cahill's estimate of what vibrations alone would carry in the same solid fully disordered, at high temperature, and isn't the crystal's.", "An elastically stable crystal can still have unstable vibrations.", "The remaining notes are on the crystal's structure and ground state.", "The gap in r²SCAN is typically 20 to 30% too narrow, by our tests."], "caution": "Some of these results are doubtful; see the notes after them.", "values": {"bulk_modulus_GPa": 121, "shear_modulus_GPa": 46.0, "young_modulus_GPa": 123, "poisson_ratio": 0.33, "elastically_stable": true, "elastic_constants_GPa": {"C11": 255, "C12": 87.2, "C13": 87.3, "C22": 173, "C23": 54.5, "C33": 226, "C44": 18.2, "C55": 78.4, "C66": 30.3}, "density_g_per_cm3": 3.93, "hydrostatic_bulk_modulus_GPa": 118, "bulk_modulus_bounds_GPa": [118, 124], "shear_modulus_bounds_GPa": [38.4, 53.7], "universal_anisotropy_index": 2.0, "bulk_over_shear_modulus": 2.62, "young_moduli_along_x_y_z_GPa": [194, 140, 192], "linear_compressibilities_along_x_y_z_per_TPa": [1.54, 4.11, 2.84], "longitudinal_sound_speed_km_per_s": 6.81, "transverse_sound_speed_km_per_s": 3.42, "mean_sound_speed_km_per_s": 3.84, "debye_temperature_K": 492, "minimum_lattice_thermal_conductivity_W_per_m_K": 1.4}, "structure": {"cell": {"a": 10.746, "b": 3.389, "c": 9.623}, "sites": [["Sr", "4c", 0.0913, 0.25, 0.1544], ["Sc", "4c", 0.11, 0.25, 0.5596], ["B", "4c", 0.1954, 0.25, 0.8595], ["O", "4c", -0.007, 0.25, 0.3878], ["O", "4c", 0.0704, 0.25, 0.8845], ["O", "4c", 0.2435, 0.25, 0.7264], ["O", "4c", 0.2759, 0.25, 0.9734]], "relaxed_in": "r²SCAN", "starting_structure": "a guess, made by putting other elements into a known structure and scaling its cell"}, "ground_state": {"method": "r²SCAN", "program": "dft", "energy_above_hull_meV_per_atom": 31, "magnetic_order": "none"}, "notes_on_the_results": {"notes": ["The crystal is so anisotropic that its polycrystal's shear modulus, and what follows from that, is only a rough guide."]}, "run_times": {"this_property": ["r²SCAN relaxation in a fixed cell for the elastic constants, 7 runs (28 atoms, 48 k-points): from 9 s (1 step) to 27 s (6 steps) on 16 vCPUs (AMD EPYC), summing to 2.3 min."]}}